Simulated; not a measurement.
{"formula": "La3OsO8", "space_group": "P-1", "property": "magnetic ordering temperature, exchange couplings and magnons", "method": {"name": "r²SCAN fit to collinear orders' energies, with a classical Monte Carlo", "program": "The DFT code and UppASD 6.0.2", "known_error": "On insulators in our tests, it came within a quarter of the measured ordering temperature for 8 of 17, and was mostly too high."}, "notes": ["These values belong to the calculated collinear order, which may well not be the real one, and another order would have others.", "The couplings are from the energies of collinear orders, with the relaxed crystal held. 23 runs were made, in cells of up to 48 atoms. The k-meshes have 30 to 60 points.", "The model leaves out anisotropy, which can hold a collinear order against a small gain.", "The Curie–Weiss temperature is much rougher than an ordering temperature, and can have the wrong sign where couplings compete.", "A coupling's neighbours are the number of such pairs that an atom of its first site has, on average.", "With the same couplings, quantum spins S would have mean-field and Curie–Weiss temperatures (S + 1)/S times as large as these classical ones.", "The values leave out spin–orbit coupling.", "The remaining notes are on the crystal's structure and ground state.", "The magnetic orders were compared without spin–orbit coupling, which is strong on Os, and can change which is lowest.", "r²SCAN can choose the wrong magnetic order, or give one to a crystal that really has none."], "caution": "Some of these results are doubtful; see the notes after them.", "structure": {"cell": {"a": 6.232, "b": 7.548, "c": 7.618, "alpha": 110.39, "beta": 90.19, "gamma": 93.17}, "sites": [["La", "2i", 0.2017, 0.106, 0.3384], ["La", "2i", 0.2725, 0.609, 0.3975], ["La", "2i", 0.2725, 0.6542, 0.8933], ["Os", "2i", 0.2594, 0.1784, 0.8203], ["O", "2i", 0.0076, 0.6473, 0.6713], ["O", "2i", 0.0292, 0.7587, 0.1829], ["O", "2i", 0.1997, 0.9666, 0.5916], ["O", "2i", 0.2275, 0.0257, 0.9547], ["O", "2i", 0.307, 0.3275, 0.6642], ["O", "2i", 0.3128, 0.4002, 0.0327], ["O", "2i", 0.4397, 0.8443, 0.2058], ["O", "2i", 0.49, 0.323, 0.3357]], "relaxed_in": "r²SCAN", "starting_structure": "a guess, made by putting other elements into another crystal's structure, and relaxing or resizing it with learned potentials"}, "values": {"neel_temperature_K": null, "mean_field_temperature_K": null, "curie_weiss_temperature_K": -49, "model_keeps_the_order": false, "magnon_bandwidth_meV": null, "mean_spins_with_what_they_induce_μB": {"Os": 1.0}, "chief_couplings": [{"pair": "Os–Os", "distance_Å": 5.4, "neighbours": 1, "spins": "opposed", "J_meV": -3.24}, {"pair": "Os–Os", "distance_Å": 5.42, "neighbours": 1, "spins": "opposed", "J_meV": 0.44}, {"pair": "Os–Os", "distance_Å": 5.6, "neighbours": 1, "spins": "opposed", "J_meV": -2.93}, {"pair": "Os–Os", "distance_Å": 5.65, "neighbours": 1, "spins": "opposed", "J_meV": -4.63}, {"pair": "Os–Os", "distance_Å": 5.84, "neighbours": 1, "spins": "opposed", "J_meV": -3.15}, {"pair": "Os–Os", "distance_Å": 6.23, "neighbours": 2, "spins": "parallel", "J_meV": 0.39}]}, "ground_state": {"method": "r²SCAN", "program": "dft", "energy_above_hull_meV_per_atom": 0, "magnetic_order": "antiferromagnetic"}, "notes_on_the_results": {"notes": ["They are fitted to E = −Σ J e·e over pairs of unit vectors, so a positive J favours parallel spins. There are 7 couplings, out to 6.2 Å, which take in those of longer bonds. Of the couplings, 1 is too small to tell from none, and taken as none. The fit misses the energies by 0.20 meV per spin, where those energies span 15 meV per spin. So large a misfit could hide weak couplings that matter, so the results are rough.", "All of one atom's couplings add up to: Os +14.3 meV. In such a sum each counts as positive where it favours this order. In the model, parallel spins lie 14 meV per spin above this order, with the structure held.", "Cooled in UppASD, the model ends in another collinear order, 0.44 meV per spin below this order. That gain is 5.8% of the cooled state's energy. In that state the Os–Os pairs at 5.42 Å that are opposed in this order have a mean cosine of +1.00.", "In a classical Monte Carlo (UppASD) the cooled state orders at 34 K, against 59 K in mean field. Since that state isn't the collinear order that was calculated, neither of its temperatures is given as a value.", "The remaining notes are on the crystal's structure and ground state.", "Learned potentials relaxed some other structures of this formula and put them higher, and DFT didn't calculate them, so one may still be lower.", "Without a U, the gap in r²SCAN of a compound with moments on an open d shell can be several times too narrow."]}, "run_times": {"this_property": ["r²SCAN single point, 23 runs (spin-polarised): from 18 s to 87 s (both of those: 48 atoms, 36 k-points) on 16 vCPUs, summing to 15 min.", "UppASD, classical Heisenberg Monte Carlo temperature scan with the model's ground state (2 spins and 7 couplings per cell, supercells of some thousands of spins): 28 s on 16 vCPUs (AMD EPYC).", "Together these used 4.1 vCPU-hours."]}}